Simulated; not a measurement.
{"series": "Wet etching by water, helped by H₂PO₄⁻, with 3 further water molecules: Si–OSiH₃, with OH or OSiH₃ on the centre", "what_changes": "the number of OSiH₃ groups on the centre", "about": "These values are gathered from the members' own records, and the series may have further members that aren't given here. A pair of members is compared in the methods that have both. The methods disagree on it if two put it in opposite orders, each by more than any stated margin, and it's otherwise too close to tell if one is within that margin. Signs are counted likewise. A percentage is null where the mean size is within the margin. Agreement between methods doesn't show that they're right.", "quantities": [{"quantity": "the free-energy barrier at 25 °C, in kJ/mol, as the largest rise from the separate reactants, their complex or an intermediate", "methods_and_checks": ["Each cluster is a free molecule, whose name gives the bond that breaks after a dash, or as atoms 1 and 2 of its SMILES, and one step's rate isn't a film's etch rate. The functionals' values are def2-TZVPD single points by PySCF 2.15.1, in SMD water unless another continuum is named, on B3LYP-D4's structures, which a learned potential proposed, and with B3LYP-D4's vibrations. Any CCSD(T) is Psi4 1.11's DLPNO, with MP2's correction to the basis limit and ωB97M-V's solvation. The separate reactants are the cluster alone, and the etchant with its waters, each at 1 mol/L but for water, which is pure. Every method's barrier is along the path whose top is the lowest found by ωB97M-V, though it may start from a minimum beside that path, and every method's highest free energy is on that same path, which needn't be the lowest by the other methods. These calculations missed their check against measurements. ωB97M-V's barriers are 13 kJ/mol (17%) off on average for molecules in water, and order 49 of 53 clearly different pairs rightly, but its differences are about as far off as the measured ones are large. Against films' etch rates it's 27 kJ/mol (30%) off for Si, Ge and their compounds, and 44 (54%) too low for metals' oxides. It orders only 24 of 35 clear pairs of films rightly, and wrongly makes nitride faster than silica in dilute HF, and Ge slower than Si in H₂O₂.", "Water's own path also runs in such a bath, so a barrier above water's doesn't mean that this etchant slows the step."], "members": [{"member": "Si(OH)₃–OSiH₃", "note": "Associative.", "ωB97M-V": 57.1, "PBE0-D3(BJ)": 54.5, "r²SCAN-D4": 48.7, "LC-ωPBE-D3(BJ)": 52.9, "ωB97M-V in C-PCM": 52.7}, {"member": "Si(OSiH₃)(OH)₂–OSiH₃", "note": "Associative.", "ωB97M-V": 61.5, "PBE0-D3(BJ)": 60.1, "r²SCAN-D4": 56.3, "LC-ωPBE-D3(BJ)": 60.2, "ωB97M-V in C-PCM": 58.8}, {"member": "Si(OSiH₃)₂(OH)–OSiH₃", "note": "Associative.", "ωB97M-V": 58.8, "ωB97M-V in C-PCM": 54.8}]}, {"quantity": "the path's highest free energy above the separate reactants at 25 °C, in kJ/mol", "methods_and_checks": ["Each cluster is a free molecule, whose name gives the bond that breaks after a dash, or as atoms 1 and 2 of its SMILES, and one step's rate isn't a film's etch rate. The functionals' values are def2-TZVPD single points by PySCF 2.15.1, in SMD water unless another continuum is named, on B3LYP-D4's structures, which a learned potential proposed, and with B3LYP-D4's vibrations. Any CCSD(T) is Psi4 1.11's DLPNO, with MP2's correction to the basis limit and ωB97M-V's solvation. The separate reactants are the cluster alone, and the etchant with its waters, each at 1 mol/L but for water, which is pure. Every method's barrier is along the path whose top is the lowest found by ωB97M-V, though it may start from a minimum beside that path, and every method's highest free energy is on that same path, which needn't be the lowest by the other methods. These calculations missed their check against measurements. ωB97M-V's barriers are 13 kJ/mol (17%) off on average for molecules in water, and order 49 of 53 clearly different pairs rightly, but its differences are about as far off as the measured ones are large. Against films' etch rates it's 27 kJ/mol (30%) off for Si, Ge and their compounds, and 44 (54%) too low for metals' oxides. It orders only 24 of 35 clear pairs of films rightly, and wrongly makes nitride faster than silica in dilute HF, and Ge slower than Si in H₂O₂.", "Water's own path also runs in such a bath, so a barrier above water's doesn't mean that this etchant slows the step."], "members": [{"member": "Si(OH)₃–OSiH₃", "ωB97M-V": 57.1, "PBE0-D3(BJ)": 54.5, "r²SCAN-D4": 48.7, "LC-ωPBE-D3(BJ)": 52.9, "ωB97M-V in C-PCM": 52.7}, {"member": "Si(OSiH₃)(OH)₂–OSiH₃", "ωB97M-V": 61.5, "PBE0-D3(BJ)": 60.1, "r²SCAN-D4": 56.3, "LC-ωPBE-D3(BJ)": 60.2, "ωB97M-V in C-PCM": 58.8}, {"member": "Si(OSiH₃)₂(OH)–OSiH₃", "ωB97M-V": 58.8, "ωB97M-V in C-PCM": 54.8}]}]}